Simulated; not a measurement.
{"formula": "FrGdHgS3", "space_group": "Cmcm", "property": "magnetic ordering temperature, exchange couplings and magnons", "method": {"name": "r²SCAN+rVV10 fit to collinear orders' energies, with a classical Monte Carlo", "program": "The DFT code and UppASD 6.0.2", "known_error": "Our tests had too few crystals with such spins to give its error."}, "notes": ["The couplings are from the energies of collinear orders, with the relaxed crystal held. 12 runs were made, in cells of up to 24 atoms. The k-meshes have 16 to 48 points.", "The Curie–Weiss temperature is much rougher than an ordering temperature, and can have the wrong sign where couplings compete.", "A coupling's neighbours are the number of such pairs that an atom of its first site has, on average.", "With the same couplings, quantum spins S would have mean-field and Curie–Weiss temperatures (S + 1)/S times as large as these classical ones.", "The model leaves out the spins' dipolar energy, which matters where they order at a few kelvin.", "The values leave out spin–orbit coupling.", "The remaining notes are on the crystal's structure and ground state.", "Nearly all the compounds of Fr from which the hull is built are copies of like elements' compounds, so a missing competing phase is likelier than usual.", "The gap in r²SCAN+rVV10 is typically 20 to 30% too narrow, by our tests.", "r²SCAN+rVV10 can choose the wrong magnetic order, or give one to a crystal that really has none."], "caution": "Some of these results are doubtful; see the notes after them.", "values": {"neel_temperature_K": 3.1, "mean_field_temperature_K": 7.9, "curie_weiss_temperature_K": -8.5, "model_keeps_the_order": true, "magnon_bandwidth_meV": 0.58, "fastest_magnon_speed_km_per_s": 0.29, "mean_spins_with_what_they_induce_μB": {"Gd": 7.0}, "chief_couplings": [{"pair": "Gd–Gd", "distance_Å": 4.15, "neighbours": 2, "spins": "opposed", "J_meV": -0.66}, {"pair": "Gd–Gd", "distance_Å": 5.37, "neighbours": 2, "spins": "opposed", "J_meV": -0.4}, {"pair": "Gd–Gd", "distance_Å": 6.79, "neighbours": 4, "spins": "parallel", "J_meV": -0.02}]}, "structure": {"cell": {"a": 4.153, "b": 15.654, "c": 10.74}, "sites": [["Fr", "4c", 0, 0.2632, 0.25], ["Gd", "4a", 0, 0, 0], ["Hg", "4c", 0, 0.5531, 0.25], ["S", "4c", 0, 0.9474, 0.25], ["S", "8f", 0, 0.3824, 0.5404]], "relaxed_in": "r²SCAN+rVV10", "starting_structure": "a guess, made by putting other elements into a structure that a learned potential had relaxed, and scaling its cell"}, "ground_state": {"method": "r²SCAN+rVV10", "program": "dft", "energy_above_hull_meV_per_atom": 0, "magnetic_order": "antiferromagnetic"}, "notes_on_the_results": {"notes": ["They are fitted to E = −Σ J e·e over pairs of unit vectors, so a positive J favours parallel spins. There are 4 couplings, out to 8.1 Å, which take in those of longer bonds. Of the couplings, 1 is too small to tell from none, and taken as none. The model lacks a coupling between spins two steps apart along a row of neighbours, at 8.3 Å, which no order in a merely doubled cell can show. The fit misses the energies by 0.00 meV per spin, where those energies span 2.1 meV per spin.", "All of one atom's couplings add up to: Gd +2.04 meV. In such a sum each counts as positive where it favours this order. In the model, parallel spins lie 2.1 meV per spin above this order, with the structure held.", "In the model this order is stable against every small turn, so no spiral, canting or other order lies lower. But the coupling that the model lacks, two steps along a row, can turn such an order into a spiral, and usually lowers the ordering temperature. So a spiral isn't ruled out for the crystal.", "In one direction its order has next to no stiffness, since its layers or chains are hardly coupled or since couplings cancel, and a lone layer or chain of such spins never quite orders. So the Monte Carlo's figure is only an estimate: the temperature at which the order spreads across the finite sample that was simulated, or across one of its layers. Whether and where the real crystal orders would depend on its anisotropy and on quantum fluctuations, which are left out.", "The magnons are from linear spin-wave theory without anisotropy. The long waves' speed in the slowest direction couldn't be settled."]}, "run_times": {"this_property": ["r²SCAN+rVV10 single point, 11 runs (spin-polarised): from 35 s (12 atoms, 48 k-points) to 2.7 min (24 atoms, 24 k-points) on 16 vCPUs (Intel Xeon), summing to 15 min.", "r²SCAN+rVV10 single point (12 atoms, 48 k-points, spin-polarised): 2.2 min on 4 vCPUs (Intel Xeon).", "UppASD, classical Heisenberg Monte Carlo temperature scan with the model's ground state and spin waves (4 spins and 16 couplings per cell, supercells of some thousands of spins): 34 s on 16 vCPUs (AMD EPYC).", "Together these used 4.2 vCPU-hours."]}}